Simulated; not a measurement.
{"formula": "YMg4Pt", "space_group": "Pmma", "property": "Bader charges", "method": {"name": "r²SCAN, with Bader's analysis of an all-electron density by linearised augmented plane waves (LAPW), on the structure that was relaxed by PAW", "program": "The DFT code, after a first analysis in the DFT code", "known_error": "LAPW is used since a first analysis by PAW showed a very flat density between the atoms. There a small change of the density can create, remove or multiply the electrons outside the atoms, and the DFT code warns that even a small error or strain can change an atom's charge by over 1 e. We give no figure for LAPW's own error, and these values are for one functional, one volume and one k-mesh, and for its default basis. A larger basis can still change or remove a faint maximum."}, "notes": ["Sites are numbered by element in the order of the structure's list, and are given only where an element's atoms differ by 0.05 e or more.", "A Bader charge is not an oxidation state: in a salt it's usually smaller, and in an alloy it also counts how the atoms share the space.", "Our own script averages the atoms' charges, and gives any maximum of the density on a bond between two like atoms of a non-metal or metalloid to those atoms.", "Electrons between the atoms, as in an electride, count as an atom's unless the density has a maximum there.", "The values leave out spin–orbit coupling."], "values": {"mean_charges_e": {"Y": 1.36, "Mg": 0.85, "Pt": -4.54}, "charges_of_unlike_sites_e": {"Mg1": 1.3, "Mg2": 0.43, "Mg3": 0.84}, "mean_basin_volumes_Å3": {"Y": 21.7, "Mg": 13.9, "Pt": 54.2}, "electrons_outside_the_atoms_per_formula_unit": 0.22}, "structure": {"cell": {"a": 8.67, "b": 4.209, "c": 7.353}, "sites": [["Y", "2e", 0.25, 0, 0.4065], ["Mg", "2a", 0, 0, 0], ["Mg", "2f", 0.25, 0.5, 0.0468], ["Mg", "4j", 0.0641, 0.5, 0.6956], ["Pt", "2e", 0.25, 0, 0.7926]], "relaxed_in": "r²SCAN", "starting_structure": "a guess, made by putting other elements into a known structure and scaling its cell"}, "ground_state": {"method": "r²SCAN", "program": "dft", "energy_above_hull_meV_per_atom": 29, "magnetic_order": "none"}, "notes_on_the_results": {"notes": ["The density has maxima away from the nuclei, whose 0.22 electrons per formula unit belong to no atom.", "Those maxima are faint: on the way to a nearby nucleus the density falls by at most 0.13%. The charges of a formula unit's atoms add up to the electrons outside the atoms, and so depend on them too.", "Without the faint maxima, the charge of one of Mg's sites would be about 0.11 e lower, by a rough estimate that shares each maximum equally among its nearest atoms.", "No other run in this record confirms LAPW's figures."]}, "run_times": {"this_property": ["r²SCAN single point with Bader charges (12 atoms, 320 k-points): 40 s on 4 vCPUs (AMD EPYC).", "r²SCAN all-electron LAPW single point with Bader charges (12 atoms, 320 k-points): 7.9 min on 4 vCPUs (Intel Xeon).", "Together these used 34 vCPU-minutes."]}}